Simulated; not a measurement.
{"formula": "Sc8IrCu2", "space_group": "C2/m", "property": "orbital make-up of the electronic states", "method": {"name": "r²SCAN, with Löwdin's projections of the states", "program": "our DFT code", "known_error": "In our tests on 61 crystals, our DFT code and VASP agreed within 0.05 eV on a centre and 1 point on a share nine times in ten, but another choice of orbitals often changes a share by 10 to 60% of itself, and typically moves a centre by 0.1 eV, or by 0.3 for an early metal's d and 0.7 for a metal's p."}, "notes": ["Our DFT code projects the states on free atoms' orbitals, made orthogonal by Löwdin's method, and our own script averages over energy, so counts and shares are approximate.", "A shell's centre is the mean energy of the middle 80% of its filled states, over all its element's atoms, and its marks are the means around their 10% and 90% points. Its count includes its share of the bonds, so a formally empty shell has one too.", "Energies are from the Fermi level, and states are counted down to −12 eV, or −17 for Sc 3d. A shell may have gaps between its marks, so its centre is a mean and needn't be a level. Weight in a distant band can pull a mark far out, and the centre too.", "Densities of states are of both spins, and are converged to about 5%, except beside narrow peaks and in dips. Those at the Fermi level are averaged over about 0.1 eV, so beside a steep edge they take in its tail.", "The rest of the states lies in shells that aren't named, such as most elements' outer s, or in no orbital, as between the atoms. Most metals' empty p shells aren't projected on, so their neighbours' counts and shares take in part of that weight.", "The d shell of Sc is wide enough to take in part of the neighbours' states, so its weight in the filled states and at the Fermi level can be too high.", "These states are calculated without spin–orbit coupling, which would split Ir 5d."], "caution": "The crystal's structure or ground state is in some doubt; see the notes after the results.", "structure": {"cell": {"a": 15.841, "b": 4.745, "c": 6.261, "beta": 108.93}, "sites": [["Sc", "4i", 0.0939, 0, 0.4474], ["Sc", "4i", 0.1691, 0, 0.9756], ["Sc", "4i", 0.3052, 0, 0.6908], ["Sc", "4i", 0.4695, 0, 0.21], ["Ir", "2a", 0, 0, 0], ["Cu", "4i", 0.3184, 0, 0.2938]], "relaxed_in": "r²SCAN", "starting_structure": "a guess, made by putting other elements into a known structure and scaling its cell"}, "values": {"filled_shells": {"Sc 3d": {"electrons_per_atom": 1.9, "centre_eV": -1.49, "lower_mark_eV": -3.6, "upper_mark_eV": -0.3}, "Ir 5d": {"electrons_per_atom": 8.1, "centre_eV": -3.16, "lower_mark_eV": -3.6, "upper_mark_eV": -2.5}, "Cu 3d": {"electrons_per_atom": 9.6, "centre_eV": -3.54, "lower_mark_eV": -3.7, "upper_mark_eV": -3.3}}, "states_at_the_fermi_level_per_eV_per_atom": 0.41, "mean_states_per_eV_per_atom_in_ranges_from_the_fermi_level": {"−1.5 to 0 eV": 0.77, "−0.3 to 0 eV": 0.49, "0 to 0.3 eV": 0.57, "0 to 1.5 eV": 1.28}, "shares_at_the_fermi_level_percent": {"Sc 3d": 76, "Ir 5d": 2, "Cu 3d": 2, "the rest": 19}, "states_at_the_fermi_level_per_eV_per_atom_of_its_element": {"Sc 3d": 0.43, "Ir 5d": 0.11, "Cu 3d": 0.046}}, "ground_state": {"method": "r²SCAN", "program": "our DFT code", "energy_above_hull_meV_per_atom": 1, "magnetic_order": "antiferromagnetic", "kind_of_order_is_decided_in_this_method": false}, "notes_on_the_results": {"notes": ["Within 1.5 eV of the Fermi level the density of states, per eV and atom and averaged over about 0.1 eV, is highest (1.90) at +1.25 eV. Within 1.5 eV of the Fermi level it is lowest (0.37) at −0.10 eV.", "The remaining notes are on the crystal's structure and ground state.", "The magnetic order is undecided, since the lowest states are too close to rank with confidence. Only some starts reach its moments, and DFT often gives such a metal moments that the real one lacks, so this one's may not be real."]}, "run_times": {"this_property": ["Our DFT code, r²SCAN single point with density of states (22 atoms, 192 k-points, 1,350-point k-mesh for the density of states, spin-polarised): 4.8 min on 16 vCPUs (AMD EPYC)."]}}